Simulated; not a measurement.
{"series": "Thermal ALD from Cu(hfac)(cod) and Al(CH3)3 and then H2", "what_changes": "the film or its face", "about": "These values are gathered from the members' own records, and the series may have further members that aren't given here. A pair of members is compared in the methods that have both. The methods disagree on it if two put it in opposite orders, each by more than any stated margin, and it's otherwise too close to tell if one is within that margin. Signs are counted likewise. A percentage is null where the mean size is within the margin. Agreement between methods doesn't show that they're right.", "quantities": [{"quantity": "the lowest temperature at which one dose of the precursor by itself leaves a C atom a nm² in broken ligands, in K", "methods_and_checks": ["Our own mean-field simulations of thermal ALD on one face of the film, every 25 °C from 50 to 650 °C, with rate constants from plane-wave DFT: rev-vdW-DF2's structures and vibrations, and each functional's single points. Doses are 10 Pa of the precursor for 2 s and 100 Pa of each co-reactant for 10 s. optB88-vdW is close kin to rev-vdW-DF2, and RPBE has no dispersion, which can give a molecule a false barrier to landing. The model has only the film's own surface and buries free carbon only where a quantity says so, so it can miss the decomposition that ends a real window. It assumes that by-products never return, so that an uphill cycle can run, that a dose of Si or B limits itself, and that just one layer of a compound film can react in a cycle, and mixes freely. It also assumes that H and a co-reactant's own species don't crowd the precursor's, though in DFT's layers they do. Many windows rest on that, so a note gives rev-vdW-DF2's value with shared crowding where it differs. Each cycle has its own list of steps, whose choice can change a carbon-bearing precursor's growth hundreds of times, and decide whether there is any. A full layer can jam, since a step's products need their whole size in it, which can give a false lack of growth. Growth can be very sensitive to those sizes: making one residue 7% smaller cut one cycle's a hundredfold, and giving fragments that differ only in H their own sizes, in place of one, moved some onsets by over 200 K, in several functionals alike. Growth counts as the film's where it's near its composition, the precursor doesn't go on depositing with its residues, and no one foreign solid stays favoured, with over one atom a nm² of its foreign elements on the face, through all the doses (in unlimited growth, the precursor's) of the last cycle, or of most of the last ones where they swing. One usually is after some dose, so a real film may be impure. Growth doesn't count as self-limited where a longer dose of the precursor, or of a co-reactant with Al or Zn, was found to raise the deposit steeply, to several layers. All four functionals put every checked deposition from a halide, a carbonyl or RuO4 too far uphill, by about half of its enthalpy's mean size, so a lack of growth, or etching, may be false even where they agree. This model missed our pass mark against published processes (70% of each outcome right, and temperatures within 50 K, better than guessing their median and 75% in order). So did an earlier version, whose cases guided its changes. It ran at its own doses, on flat faces, and is fitted to no case, but wasn't built blind to any. Growth counted, self-limited or not, at any temperature that the paper tried, unless one foreign solid stayed favoured. The figures are rev-vdW-DF2's. Its new cases are too few for a pass. Of 6 processes that grew the metal, it grew it in 3, but all of those are just old cases with one more dose. In 6 that grew an oxide or a nitride, it grew no metal, but nothing else either. For 7 precursors, its temperatures of decomposition were a mean 219 K from the published ones (42% of the absolute temperature; +162 K with its sign), or 120 K (23%; +40 K) if their carbon can become graphite, against 85 K for guessing their median. Many of the published ones are only upper bounds, and one is disputed. On the old cases, which are no test of the changes, it grew the metal in 19 of the 24 that did (RPBE in 4, and rev-vdW-DF2 in 2 if every adsorbate crowds every other), and wrongly in 3 of the 11 that didn't. It was off by 78 K (16%; +58 K) in 18 lowest reported temperatures of growth, against 47 K for guessing, and by 267 K (50%; +255 K) in 8 of decomposition, or 126 K (24%; +37 K) with graphite, against 86 K. Temperatures outside 50 to 650 °C count as those ends, and without graphite 9 of the 15 precursors didn't decompose below 650 °C. Most of the processes that grew the metal burn the ligands of Ru, Rh or Ir, and none confirms the model's growth from a chloride, or of a silicide or an aluminide. The model also missed our pass mark on published processes for Co, Cu, Ni, Pt, W and four nitrides, with no silicide or aluminide among them. They were listed beforehand, but the model was then changed after runs on closely related cycles, and a few weren't calculated. In rev-vdW-DF2 it grew the metal in 13 of 15 that did (7 if every adsorbate crowds every other, and 4 in RPBE), though two of those were only a Cu precursor's own decomposition. The count stayed at 13 until more of nitrogen's steps were added, which made it 14, but that came after these results had been seen, so the gain is no test. It grew the metal in just 2 of 12 more that had been set aside as poorer tests. It grew a conducting nitride in 2 of 10 that did, and only from 450 °C. Of 28 that gave an oxide, another nitride or nothing, it wrongly grew the conductor in 11 (4 with that crowding), and nothing in 14. With O₂ or O₃ as the only co-reactant, all 12 processes of Co, Cu, Ni and W really gave oxides, but it gave the metal in 7. It was off by a mean 122 K (23% of the absolute temperature; +89 K with its sign) in 11 lowest reported temperatures of growth, most of all on the nitrides, against 79 K for guessing their median. In 11 temperatures of decomposition, many only bounds and none on Cu or Ni, it was off by 264 K (51%; +264 K), or 135 K (26%; +84 K) with graphite, against 66 K. Those figures count as 650 °C the 2 that didn't grow below that, and the 7 that didn't decompose (1 with graphite)."], "members": [{"member": "η₂-CuAl(001)", "note": "Perhaps lower in rev-vdW-DF2, r²SCAN+rVV10, optB88-vdW and RPBE. As the precursor lands, a ligand already lets go of much of its hold on the metal, so its binding includes that, and its first barriers aren't those of the whole molecule. Whether a search finds such a form is partly chance, and can make similar precursors' binding differ by over 2 eV. The precursor's carbon has no sink in the model's main runs, so any that stays shuts the face, and limits the growth by assumption. A lack of deposition by the precursor alone, or a window's upper end, is therefore no sign that it's stable. In the other limit, if its carbon can also become graphite with no barrier, which may be too easy, the precursor alone still stops up to 650 °C in rev-vdW-DF2. Other residues, or fragments that don't reach bare C, can still shut the face, so that is no sign of stability either. Near or below the simulated amounts of F* and O*, DFT's layers rebuild the face or react, so their saturation is unsure, and a real face may go on reacting.", "rev-vdW-DF2": 323.0, "r²SCAN+rVV10": 323.0, "optB88-vdW": 323.0, "RPBE": 323.0}, {"member": "θ-CuAl₂(001)", "note": "Perhaps lower in rev-vdW-DF2, r²SCAN+rVV10, optB88-vdW and RPBE. As the precursor lands, a ligand already lets go of much of its hold on the metal, so its binding includes that, and its first barriers aren't those of the whole molecule. Whether a search finds such a form is partly chance, and can make similar precursors' binding differ by over 2 eV. The precursor's carbon has no sink in the model's main runs, so any that stays shuts the face, and limits the growth by assumption. A lack of deposition by the precursor alone, or a window's upper end, is therefore no sign that it's stable. In the other limit, if its carbon can also become graphite with no barrier, which may be too easy, the precursor alone still stops up to 650 °C in rev-vdW-DF2. Other residues, or fragments that don't reach bare C, can still shut the face, so that is no sign of stability either. Near or below the simulated amounts of F*, DFT's layers rebuild the face or react, so their saturation is unsure, and a real face may go on reacting.", "rev-vdW-DF2": 323.0, "r²SCAN+rVV10": 323.0, "optB88-vdW": 323.0, "RPBE": 323.0}, {"member": "θ-CuAl₂(101)", "note": "Perhaps lower in rev-vdW-DF2, r²SCAN+rVV10, optB88-vdW and RPBE. As the precursor lands, a ligand already lets go of much of its hold on the metal, so its binding includes that, and its first barriers aren't those of the whole molecule. Whether a search finds such a form is partly chance, and can make similar precursors' binding differ by over 2 eV. The precursor's carbon has no sink in the model's main runs, so any that stays shuts the face, and limits the growth by assumption. A lack of deposition by the precursor alone, or a window's upper end, is therefore no sign that it's stable. In the other limit, if its carbon can also become graphite with no barrier, which may be too easy, the precursor alone still stops up to 650 °C in rev-vdW-DF2. Other residues, or fragments that don't reach bare C, can still shut the face, so that is no sign of stability either. Near or below the simulated amounts of F* and O*, DFT's layers rebuild the face or react, so their saturation is unsure, and a real face may go on reacting.", "rev-vdW-DF2": 323.0, "r²SCAN+rVV10": 323.0, "optB88-vdW": 323.0, "RPBE": 323.0}], "agreement": {"margin": 25.0, "all methods but RPBE": {"on_each_member's_sign": {"agree": 3, "disagree": 0}, "on_each_pair's_order": {"agree": 0, "disagree": 0, "too_close_to_tell": 3}}, "all methods": {"on_each_member's_sign": {"agree": 3, "disagree": 0}, "on_each_pair's_order": {"agree": 0, "disagree": 0, "too_close_to_tell": 3}}, "r²SCAN+rVV10 against rev-vdW-DF2": {"on_each_member's_sign": {"agree": 3, "disagree": 0}, "on_each_pair's_order": {"agree": 0, "disagree": 0, "too_close_to_tell": 3}, "mean_difference": 0.0, "mean_absolute_difference_as_percent_of_the_mean_size": 0.0, "mean_absolute_difference_in_changes_between_members_as_percent_of_their_mean_size": null}, "optB88-vdW against rev-vdW-DF2": {"on_each_member's_sign": {"agree": 3, "disagree": 0}, "on_each_pair's_order": {"agree": 0, "disagree": 0, "too_close_to_tell": 3}, "mean_difference": 0.0, "mean_absolute_difference_as_percent_of_the_mean_size": 0.0, "mean_absolute_difference_in_changes_between_members_as_percent_of_their_mean_size": null}, "RPBE against rev-vdW-DF2": {"on_each_member's_sign": {"agree": 3, "disagree": 0}, "on_each_pair's_order": {"agree": 0, "disagree": 0, "too_close_to_tell": 3}, "mean_difference": 0.0, "mean_absolute_difference_as_percent_of_the_mean_size": 0.0, "mean_absolute_difference_in_changes_between_members_as_percent_of_their_mean_size": null}}}, {"quantity": "the width of the film's window of self-limited growth up to 400 °C, in K (25 for each temperature in it)", "methods_and_checks": ["Our own mean-field simulations of thermal ALD on one face of the film, every 25 °C from 50 to 650 °C, with rate constants from plane-wave DFT: rev-vdW-DF2's structures and vibrations, and each functional's single points. Doses are 10 Pa of the precursor for 2 s and 100 Pa of each co-reactant for 10 s. optB88-vdW is close kin to rev-vdW-DF2, and RPBE has no dispersion, which can give a molecule a false barrier to landing. The model has only the film's own surface and buries free carbon only where a quantity says so, so it can miss the decomposition that ends a real window. It assumes that by-products never return, so that an uphill cycle can run, that a dose of Si or B limits itself, and that just one layer of a compound film can react in a cycle, and mixes freely. It also assumes that H and a co-reactant's own species don't crowd the precursor's, though in DFT's layers they do. Many windows rest on that, so a note gives rev-vdW-DF2's value with shared crowding where it differs. Each cycle has its own list of steps, whose choice can change a carbon-bearing precursor's growth hundreds of times, and decide whether there is any. A full layer can jam, since a step's products need their whole size in it, which can give a false lack of growth. Growth can be very sensitive to those sizes: making one residue 7% smaller cut one cycle's a hundredfold, and giving fragments that differ only in H their own sizes, in place of one, moved some onsets by over 200 K, in several functionals alike. Growth counts as the film's where it's near its composition, the precursor doesn't go on depositing with its residues, and no one foreign solid stays favoured, with over one atom a nm² of its foreign elements on the face, through all the doses (in unlimited growth, the precursor's) of the last cycle, or of most of the last ones where they swing. One usually is after some dose, so a real film may be impure. Growth doesn't count as self-limited where a longer dose of the precursor, or of a co-reactant with Al or Zn, was found to raise the deposit steeply, to several layers. All four functionals put every checked deposition from a halide, a carbonyl or RuO4 too far uphill, by about half of its enthalpy's mean size, so a lack of growth, or etching, may be false even where they agree. This model missed our pass mark against published processes (70% of each outcome right, and temperatures within 50 K, better than guessing their median and 75% in order). So did an earlier version, whose cases guided its changes. It ran at its own doses, on flat faces, and is fitted to no case, but wasn't built blind to any. Growth counted, self-limited or not, at any temperature that the paper tried, unless one foreign solid stayed favoured. The figures are rev-vdW-DF2's. Its new cases are too few for a pass. Of 6 processes that grew the metal, it grew it in 3, but all of those are just old cases with one more dose. In 6 that grew an oxide or a nitride, it grew no metal, but nothing else either. For 7 precursors, its temperatures of decomposition were a mean 219 K from the published ones (42% of the absolute temperature; +162 K with its sign), or 120 K (23%; +40 K) if their carbon can become graphite, against 85 K for guessing their median. Many of the published ones are only upper bounds, and one is disputed. On the old cases, which are no test of the changes, it grew the metal in 19 of the 24 that did (RPBE in 4, and rev-vdW-DF2 in 2 if every adsorbate crowds every other), and wrongly in 3 of the 11 that didn't. It was off by 78 K (16%; +58 K) in 18 lowest reported temperatures of growth, against 47 K for guessing, and by 267 K (50%; +255 K) in 8 of decomposition, or 126 K (24%; +37 K) with graphite, against 86 K. Temperatures outside 50 to 650 °C count as those ends, and without graphite 9 of the 15 precursors didn't decompose below 650 °C. Most of the processes that grew the metal burn the ligands of Ru, Rh or Ir, and none confirms the model's growth from a chloride, or of a silicide or an aluminide. The model also missed our pass mark on published processes for Co, Cu, Ni, Pt, W and four nitrides, with no silicide or aluminide among them. They were listed beforehand, but the model was then changed after runs on closely related cycles, and a few weren't calculated. In rev-vdW-DF2 it grew the metal in 13 of 15 that did (7 if every adsorbate crowds every other, and 4 in RPBE), though two of those were only a Cu precursor's own decomposition. The count stayed at 13 until more of nitrogen's steps were added, which made it 14, but that came after these results had been seen, so the gain is no test. It grew the metal in just 2 of 12 more that had been set aside as poorer tests. It grew a conducting nitride in 2 of 10 that did, and only from 450 °C. Of 28 that gave an oxide, another nitride or nothing, it wrongly grew the conductor in 11 (4 with that crowding), and nothing in 14. With O₂ or O₃ as the only co-reactant, all 12 processes of Co, Cu, Ni and W really gave oxides, but it gave the metal in 7. It was off by a mean 122 K (23% of the absolute temperature; +89 K with its sign) in 11 lowest reported temperatures of growth, most of all on the nitrides, against 79 K for guessing their median. In 11 temperatures of decomposition, many only bounds and none on Cu or Ni, it was off by 264 K (51%; +264 K), or 135 K (26%; +84 K) with graphite, against 66 K. Those figures count as 650 °C the 2 that didn't grow below that, and the 7 that didn't decompose (1 with graphite)."], "members": [{"member": "η₂-CuAl(001)", "note": "As the precursor lands, a ligand already lets go of much of its hold on the metal, so its binding includes that, and its first barriers aren't those of the whole molecule. Whether a search finds such a form is partly chance, and can make similar precursors' binding differ by over 2 eV. The precursor's carbon has no sink in the model's main runs, so any that stays shuts the face, and limits the growth by assumption. A lack of deposition by the precursor alone, or a window's upper end, is therefore no sign that it's stable. In the other limit, if its carbon can also become graphite with no barrier, which may be too easy, the precursor alone still stops up to 650 °C in rev-vdW-DF2. Other residues, or fragments that don't reach bare C, can still shut the face, so that is no sign of stability either. Near or below the simulated amounts of F* and O*, DFT's layers rebuild the face or react, so their saturation is unsure, and a real face may go on reacting.", "rev-vdW-DF2": 0.0, "r²SCAN+rVV10": 0.0, "optB88-vdW": 0.0, "RPBE": 0.0}, {"member": "θ-CuAl₂(001)", "note": "As the precursor lands, a ligand already lets go of much of its hold on the metal, so its binding includes that, and its first barriers aren't those of the whole molecule. Whether a search finds such a form is partly chance, and can make similar precursors' binding differ by over 2 eV. The precursor's carbon has no sink in the model's main runs, so any that stays shuts the face, and limits the growth by assumption. A lack of deposition by the precursor alone, or a window's upper end, is therefore no sign that it's stable. In the other limit, if its carbon can also become graphite with no barrier, which may be too easy, the precursor alone still stops up to 650 °C in rev-vdW-DF2. Other residues, or fragments that don't reach bare C, can still shut the face, so that is no sign of stability either. Near or below the simulated amounts of F*, DFT's layers rebuild the face or react, so their saturation is unsure, and a real face may go on reacting.", "rev-vdW-DF2": 0.0, "r²SCAN+rVV10": 0.0, "optB88-vdW": 0.0, "RPBE": 0.0}, {"member": "θ-CuAl₂(101)", "note": "As the precursor lands, a ligand already lets go of much of its hold on the metal, so its binding includes that, and its first barriers aren't those of the whole molecule. Whether a search finds such a form is partly chance, and can make similar precursors' binding differ by over 2 eV. The precursor's carbon has no sink in the model's main runs, so any that stays shuts the face, and limits the growth by assumption. A lack of deposition by the precursor alone, or a window's upper end, is therefore no sign that it's stable. In the other limit, if its carbon can also become graphite with no barrier, which may be too easy, the precursor alone still stops up to 650 °C in rev-vdW-DF2. Other residues, or fragments that don't reach bare C, can still shut the face, so that is no sign of stability either. Near or below the simulated amounts of F* and O*, DFT's layers rebuild the face or react, so their saturation is unsure, and a real face may go on reacting.", "rev-vdW-DF2": 0.0, "r²SCAN+rVV10": 0.0, "optB88-vdW": 0.0, "RPBE": 0.0}], "agreement": {"margin": 25.0, "all methods but RPBE": {"on_each_member's_sign": {"agree": 0, "disagree": 0, "too_close_to_tell": 3}, "on_each_pair's_order": {"agree": 0, "disagree": 0, "too_close_to_tell": 3}}, "all methods": {"on_each_member's_sign": {"agree": 0, "disagree": 0, "too_close_to_tell": 3}, "on_each_pair's_order": {"agree": 0, "disagree": 0, "too_close_to_tell": 3}}, "r²SCAN+rVV10 against rev-vdW-DF2": {"on_each_member's_sign": {"agree": 0, "disagree": 0, "too_close_to_tell": 3}, "on_each_pair's_order": {"agree": 0, "disagree": 0, "too_close_to_tell": 3}, "mean_difference": 0.0, "mean_absolute_difference_as_percent_of_the_mean_size": null, "mean_absolute_difference_in_changes_between_members_as_percent_of_their_mean_size": null}, "optB88-vdW against rev-vdW-DF2": {"on_each_member's_sign": {"agree": 0, "disagree": 0, "too_close_to_tell": 3}, "on_each_pair's_order": {"agree": 0, "disagree": 0, "too_close_to_tell": 3}, "mean_difference": 0.0, "mean_absolute_difference_as_percent_of_the_mean_size": null, "mean_absolute_difference_in_changes_between_members_as_percent_of_their_mean_size": null}, "RPBE against rev-vdW-DF2": {"on_each_member's_sign": {"agree": 0, "disagree": 0, "too_close_to_tell": 3}, "on_each_pair's_order": {"agree": 0, "disagree": 0, "too_close_to_tell": 3}, "mean_difference": 0.0, "mean_absolute_difference_as_percent_of_the_mean_size": null, "mean_absolute_difference_in_changes_between_members_as_percent_of_their_mean_size": null}}}]}